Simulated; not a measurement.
{"material": "P-4m2 AlInAs₂(100) [zincblende (110)] on R-3m KSmS₂(10-14)", "family": "junctions of semiconductors and insulators", "design": {"substrate": "KSmS2", "film": "AlInAs2", "fit": 1}, "method": "One abrupt interface between two stoichiometric slabs in vacuum, at 0 K, with the film strained to the substrate. Indices are on the axes of each space group's standard setting. Each crystal was relaxed beforehand in r²SCAN+rVV10 in VASP. The learned potential PET-MAD ranked its faces and endings, and with D3 chose the arrangement, and but for magnetic metals and some other magnets set the film's thinning and inner displacements and each slab's far face, which DFT holds as they are. r²SCAN+rVV10 in our DFT code (PAW, 480 eV, dipole correction) relaxed up to 6 Å on each side of the interface, and the same atoms of each slab alone, for up to three pairs of endings. The values are those of the pair with the highest work of separation less the cost of its two cuts, which is the potential's less what the bare slabs gain in DFT. Band edges are those of the unstrained bulk crystals in HSE06, plus any spin–orbit shift from r²SCAN in VASP, lined up by the atoms' potentials in each slab's middle, and followed to the interface along any field there.", "check_against_measurements": {"summary": "The valence offsets were compared with published measurements on 103 pairs, whatever face was measured, and the conduction offsets on 40, many of them derived from measured gaps. They were 0.91 and 0.93 eV off (root mean square). Half of the valence offsets were within 0.38 eV, but 19 missed by over 1 eV, and the worst by 3.9 eV. Sorted afterwards, those with a face that is said to be made neutral by a partly filled plane, or with a warning of a field, did no better than predicting no change, and those with a gap of over 6 eV were about 1.2 eV off. The work and the dipole are unchecked. About a fifth of the library was added after this comparison: most of its magnets, ordered alloys and semimetals, every crystal of over 24 atoms, and those with Pr, Nd or a noble gas.", "properties": {"valence offset": {"bar": "missed, with a mean error in a change of 0.92 eV, against a bar of 0.35 and 1.76 for predicting no change", "least_change_taken_as_resolved": "0.95 eV"}, "conduction offset": {"bar": "missed, with a mean error in a change of 0.70 eV, against a bar of 0.35 and 1.42 for predicting no change", "least_change_taken_as_resolved": "0.95 eV"}}}, "known_limit": "Where our DFT code holds a lanthanide's 4f shell in the core, it uses pslibrary's PAW files with an added f projector. That projector was set by agreement with VASP, so a repeat in VASP isn't wholly independent.", "warnings": ["Under this face, AlInAs₂'s ordered cell has planes with unlike shares of In and Al, where a random alloy's are alike. So its bare levels and the values belong to this ordering and ending, and needn't be the alloy's.", "The 4f electrons of Sm are held in the core, as for a trivalent atom, by pslibrary's PAW files with an added f projector that was set by agreement with VASP.", "AlInAs₂ is a small ordered cell, which stands for a crystal whose mixed atoms are usually disordered. Its gap and band edges may differ from a random one's by a few tenths of an eV.", "Nothing tests how far the two crystals would react in time, or whether this interface could be grown. Other faces, endings or oxygen contents can give very different values."], "caution": "Some of these results are doubtful; see the notes after them.", "substrate": {"formula": "KSmS2", "space_group": "R-3m", "lattice_lengths_A": [4.114, 4.114, 21.859], "face": "(10-14)", "cells_in_the_ending": 1, "outer_planes_before_relaxing": "KSmS, S at 0.3 Å, KSmS at 3.1 Å", "on_the_relaxed_bare_face": "each element's outermost atom lies at a depth of 0.0 Å for S, 0.0 Å for K and 0.3 Å for Sm", "hse06_gap_eV": 3.09, "r2scan_rvv10_gap_without_spin_orbit_coupling_eV": 2.55, "spin_orbit_coupling_included": true, "bare_ionisation_energy_eV": 5.38, "bare_electron_affinity_eV": 2.28}, "film": {"formula": "AlInAs2", "space_group": "P-4m2", "lattice_lengths_A": [4.14, 4.14, 5.898], "face": "(100)", "cells_in_the_ending": 1, "outer_planes_before_relaxing": "AlAs, InAs at 2.1 Å", "on_the_relaxed_bare_face": "each element's outermost atom lies at a depth of 0.0 Å for As, 0.8 Å for Al and 2.3 Å for In", "note": "The lattice lengths are the unstrained crystal's, and the bare levels the strained film's.", "hse06_gap_eV": 1.4, "r2scan_rvv10_gap_without_spin_orbit_coupling_eV": 1.22, "spin_orbit_coupling_included": true, "bare_ionisation_energy_eV": 5.41, "bare_electron_affinity_eV": 4.01}, "fit": "3 cells of AlInAs₂(100) on 2 of KSmS₂(10-14), with [010] along [1-210], in 71.6 Å² and 128 atoms; the film is strained by −0.6% and −1.7% in the plane and +1.0% along its normal", "values": {"valence_offset_eV": 1.59, "conduction_offset_eV": -0.1, "work_of_separation_J_per_m2": 0.63, "shortest_distance_across_A": 2.33, "interface_dipole_eV": 1.63, "alignment": "between types I and II, as the two conduction edges are nearly level"}, "standard_errors": {}, "definitions": {"valence_offset_eV": "The film's valence edge less the substrate's.", "conduction_offset_eV": "The film's conduction edge less the substrate's.", "work_of_separation_J_per_m2": "The energy to part the interface into two relaxed slabs, with the film still strained.", "shortest_distance_across_A": "The shortest distance between an atom of the substrate and one of the film.", "interface_dipole_eV": "How far joining raises the film's levels against the substrate's, from where a common vacuum level puts them."}, "search": ["the learned potential PET-MAD, with D3's dispersion, relaxed 32 placings of 2 pairs of endings, and has a work of separation of 0.67 J/m² for this one", "KSmS₂ ends, before relaxing and in one cell of its face, in KSmS, S at 0.3 Å, KSmS at 3.1 Å", "AlInAs₂ ends, before relaxing and in one cell of its face, in AlAs, InAs at 2.1 Å", "AlInAs₂'s indices are on its ordered cell's axes, and its (100) is the (110) face of its parent zincblende", "the potential has no spin, and was given Y in place of Sm"], "other_endings": ["in the same DFT with AlInAs₂ ending in InAs, AlAs at 2.1 Å, which ranks 0.05 J/m² behind: valence offset +1.29 eV, conduction offset −0.40 eV, dipole +1.19 eV and work of separation 0.58 J/m², with a bare ionisation energy of 5.28 eV for AlInAs₂ and In–S nearest across (its joined cell's furthest atom, of S, moved 0.62 Å)"], "bonding": "shortest distance across 2.33 Å (Al–S, the film's atom first); contacts within 1.17 times their covalent radii and 0.7 Å of both atoms' shortest: Al–S 2.8 per nm² at 2.33–2.39 Å, As–Sm 2.8 per nm² at 2.91–2.96 Å, As–K 2.8 per nm² at 3.03–3.36 Å", "structure": {"cell_A": [[4.114, 0.0, 0.0], [0.0, 17.397, 0.0], [0.0, 0.0, 57.6]], "symbols": "S K Sm S S K Sm S S K Sm S S K Sm S S K Sm S S K Sm S S K Sm S S K Sm S S K Sm S S K Sm S S K Sm S S K Sm S S K Sm S S K Sm S In As Al As In As Al As In As Al As In As Al As In As Al As In As Al As In As Al As In As Al As In As Al As In As Al As In As Al As In As Al As In As Al As In As Al As In As Al As In As Al As In As Al As In As Al As", "substrate_atoms": 56, "positions_from_the_learned_potential_A": [[2.06, 8.33, 6.84], [0.0, 5.79, 6.86], [0.0, 1.36, 7.21], [2.06, 3.27, 7.18], [4.11, 1.49, 9.84], [2.06, 7.68, 9.91], [2.06, 3.39, 9.92], [4.11, 5.24, 10.1], [2.06, 3.34, 12.69], [0.0, 0.91, 12.85], [0.0, 5.26, 12.85], [2.06, 7.18, 13.02], [4.11, 5.29, 15.67], [2.06, 2.86, 15.84], [2.06, 7.21, 15.84], [0.0, 0.43, 16.0], [2.06, 7.24, 18.66], [0.0, 4.81, 18.82], [0.0, 0.46, 18.82], [2.06, 2.38, 18.99], [0.0, 0.48, 21.57], [2.07, 6.81, 21.85], [2.06, 2.4, 21.74], [0.01, 4.27, 21.96], [2.07, 2.4, 24.5], [0.0, 17.39, 24.6], [0.01, 4.22, 24.71], [2.07, 6.17, 25.08], [2.06, 17.03, 6.84], [0.0, 14.49, 6.86], [0.0, 10.06, 7.21], [2.06, 11.97, 7.18], [4.11, 10.18, 9.84], [2.06, 16.38, 9.91], [2.06, 12.09, 9.92], [4.11, 13.94, 10.1], [2.06, 12.04, 12.69], [0.0, 9.61, 12.85], [0.0, 13.96, 12.85], [2.06, 15.88, 13.02], [4.11, 13.99, 15.67], [2.06, 11.56, 15.84], [2.06, 15.91, 15.84], [0.0, 9.13, 16.0], [2.06, 15.93, 18.66], [0.0, 13.5, 18.82], [0.0, 9.16, 18.82], [2.06, 11.08, 18.99], [0.01, 9.15, 21.5], [2.08, 15.3, 21.76], [2.07, 11.0, 21.71], [0.01, 12.91, 22.08], [2.08, 10.61, 24.3], [0.02, 8.54, 25.23], [0.01, 12.32, 24.81], [2.07, 13.88, 25.8], [0.03, 8.92, 50.11], [2.09, 13.33, 50.76], [2.1, 12.26, 48.55], [0.04, 10.92, 48.47], [0.04, 9.34, 46.37], [2.09, 13.54, 46.41], [2.09, 12.26, 44.31], [0.03, 10.93, 44.31], [0.03, 9.36, 42.22], [2.09, 13.57, 42.22], [2.09, 12.26, 40.13], [0.03, 10.93, 40.13], [0.03, 9.36, 38.04], [2.09, 13.57, 38.04], [2.09, 12.26, 35.95], [0.03, 10.93, 35.95], [0.03, 9.36, 33.86], [2.09, 13.57, 33.86], [2.08, 12.2, 31.78], [0.03, 10.83, 31.68], [0.02, 9.38, 29.43], [2.08, 13.61, 29.77], [2.08, 12.45, 27.63], [0.02, 11.08, 27.43], [0.03, 14.72, 50.11], [2.09, 1.74, 50.76], [2.1, 0.66, 48.55], [0.04, 16.72, 48.47], [0.04, 15.14, 46.37], [2.09, 1.94, 46.41], [2.09, 0.66, 44.31], [0.03, 16.73, 44.31], [0.03, 15.16, 42.22], [2.09, 1.97, 42.22], [2.09, 0.66, 40.13], [0.03, 16.73, 40.13], [0.03, 15.16, 38.04], [2.09, 1.97, 38.04], [2.09, 0.66, 35.95], [0.03, 16.73, 35.95], [0.03, 15.16, 33.86], [2.09, 1.97, 33.86], [2.09, 0.58, 31.9], [0.03, 16.7, 31.79], [0.03, 15.16, 29.68], [2.08, 2.02, 29.97], [2.08, 0.37, 28.26], [0.02, 16.71, 27.54], [0.03, 3.12, 50.11], [2.09, 7.54, 50.76], [2.1, 6.46, 48.55], [0.04, 5.12, 48.47], [0.04, 3.55, 46.37], [2.09, 7.74, 46.41], [2.09, 6.46, 44.31], [0.03, 5.13, 44.31], [0.03, 3.57, 42.22], [2.09, 7.77, 42.22], [2.09, 6.46, 40.13], [0.03, 5.13, 40.13], [0.03, 3.57, 38.04], [2.09, 7.77, 38.04], [2.09, 6.46, 35.95], [0.03, 5.13, 35.95], [0.03, 3.57, 33.86], [2.09, 7.77, 33.86], [2.08, 6.57, 31.66], [0.03, 5.23, 31.81], [0.03, 3.56, 29.85], [2.08, 7.71, 29.38], [2.08, 5.96, 27.48], [0.02, 4.66, 27.55]], "relaxed_positions_A": [[2.06, 8.33, 6.84], [0.0, 5.79, 6.86], [0.0, 1.36, 7.21], [2.06, 3.27, 7.18], [4.11, 1.49, 9.84], [2.06, 7.68, 9.91], [2.06, 3.39, 9.92], [4.11, 5.24, 10.1], [2.06, 3.34, 12.69], [0.0, 0.91, 12.85], [0.0, 5.26, 12.85], [2.06, 7.18, 13.02], [4.11, 5.29, 15.67], [2.06, 2.86, 15.84], [2.06, 7.21, 15.84], [0.0, 0.43, 16.0], [2.06, 7.24, 18.66], [0.0, 4.81, 18.82], [0.0, 0.46, 18.82], [2.06, 2.38, 18.99], [0.0, 0.45, 21.64], [2.06, 6.82, 21.92], [2.06, 2.41, 21.8], [0.01, 4.32, 22.01], [2.07, 2.37, 24.61], [0.0, 17.35, 24.68], [0.01, 4.24, 24.83], [2.07, 6.24, 25.2], [2.06, 17.03, 6.84], [0.0, 14.49, 6.86], [0.0, 10.06, 7.21], [2.06, 11.97, 7.18], [4.11, 10.18, 9.84], [2.06, 16.38, 9.91], [2.06, 12.09, 9.92], [4.11, 13.94, 10.1], [2.06, 12.04, 12.69], [0.0, 9.61, 12.85], [0.0, 13.96, 12.85], [2.06, 15.88, 13.02], [4.11, 13.99, 15.67], [2.06, 11.56, 15.84], [2.06, 15.91, 15.84], [0.0, 9.13, 16.0], [2.06, 15.93, 18.66], [0.0, 13.5, 18.82], [0.0, 9.16, 18.82], [2.06, 11.08, 18.99], [0.01, 9.13, 21.57], [2.06, 15.35, 21.77], [2.06, 11.02, 21.77], [0.01, 12.99, 22.12], [2.07, 10.63, 24.4], [0.01, 8.59, 25.31], [0.01, 12.42, 24.91], [2.07, 13.98, 25.97], [0.02, 8.96, 50.24], [2.08, 13.37, 50.89], [2.08, 12.3, 48.68], [0.03, 10.96, 48.6], [0.02, 9.38, 46.5], [2.08, 13.58, 46.54], [2.08, 12.3, 44.44], [0.02, 10.97, 44.44], [0.02, 9.4, 42.35], [2.08, 13.61, 42.35], [2.08, 12.3, 40.26], [0.02, 10.97, 40.26], [0.02, 9.4, 38.17], [2.08, 13.61, 38.17], [2.08, 12.3, 36.08], [0.02, 10.97, 36.08], [0.02, 9.4, 33.99], [2.08, 13.61, 33.99], [2.08, 12.25, 31.9], [0.02, 10.87, 31.8], [0.02, 9.41, 29.57], [2.08, 13.66, 29.88], [2.07, 12.47, 27.75], [0.02, 11.09, 27.55], [0.02, 14.76, 50.24], [2.08, 1.78, 50.89], [2.08, 0.7, 48.68], [0.03, 16.76, 48.6], [0.02, 15.18, 46.5], [2.08, 1.98, 46.54], [2.08, 0.7, 44.44], [0.02, 16.77, 44.44], [0.02, 15.2, 42.35], [2.08, 2.01, 42.35], [2.08, 0.7, 40.26], [0.02, 16.77, 40.26], [0.02, 15.2, 38.17], [2.08, 2.01, 38.17], [2.08, 0.7, 36.08], [0.02, 16.77, 36.08], [0.02, 15.2, 33.99], [2.08, 2.01, 33.99], [2.08, 0.62, 32.02], [0.02, 16.73, 31.91], [0.02, 15.21, 29.79], [2.08, 2.05, 30.07], [2.08, 0.43, 28.34], [0.02, 16.74, 27.64], [0.02, 3.16, 50.24], [2.08, 7.58, 50.89], [2.08, 6.5, 48.68], [0.03, 5.16, 48.6], [0.02, 3.59, 46.5], [2.08, 7.78, 46.54], [2.08, 6.5, 44.44], [0.02, 5.17, 44.44], [0.02, 3.61, 42.35], [2.08, 7.81, 42.35], [2.08, 6.5, 40.26], [0.02, 5.17, 40.26], [0.02, 3.61, 38.17], [2.08, 7.81, 38.17], [2.08, 6.5, 36.08], [0.02, 5.17, 36.08], [0.02, 3.61, 33.99], [2.08, 7.81, 33.99], [2.08, 6.61, 31.78], [0.02, 5.27, 31.94], [0.02, 3.59, 29.99], [2.08, 7.74, 29.5], [2.07, 6.0, 27.58], [0.02, 4.7, 27.7]], "largest_force_eV_per_A": 0.035}, "notes_on_the_results": {"warnings": ["The joined cell has rearranged, moving an atom of S in KSmS₂ by 1.4 Å, and another search could end elsewhere.", "The crystals have begun to react or mix, and the values include that. These atoms have lost at least half of their shortest bonds to their own crystal, and are bonded to the other: 1 S of KSmS₂ (from K to Al)."]}, "run_times": ["structure search with the learned potential PET-MAD and D3 (128 atoms): 390 s on 16 vCPUs (AMD EPYC).", "r²SCAN+rVV10 potentials and edges of a bulk crystal in our DFT code, 2 runs (4 atoms): 4 to 5 s each on 16 vCPUs (AMD EPYC).", "HSE06 band edges of a bulk crystal in our DFT code (4 atoms): 26 s on 16 vCPUs (Intel Xeon).", "HSE06 band edges of a bulk crystal in our DFT code (4 atoms): 7 s on 16 vCPUs (AMD EPYC).", "r²SCAN+rVV10 relaxation of a slab in our DFT code, 5 runs (56 to 128 atoms): 69 to 721 s each on 16 vCPUs (AMD EPYC, Intel Xeon).", "r²SCAN+rVV10 single point of a slab in our DFT code, 5 runs (56 to 128 atoms): 45 to 324 s each on 16 vCPUs (AMD EPYC, Intel Xeon)."]}